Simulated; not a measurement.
{"material": "I-42m V₃S(110) on P-4m2 Ga₂AsP(100) [zincblende (110)]", "family": "metals on semiconductors and insulators", "design": {"substrate": "Ga2AsP", "film": "V3S", "fit": 1}, "method": "One abrupt interface between two stoichiometric slabs in vacuum, at 0 K, with the film strained to the substrate. Indices are on the axes of each space group's standard setting. Each crystal was relaxed beforehand in r²SCAN+rVV10 in VASP. The learned potential PET-MAD ranked its faces and endings, and with D3 chose the arrangement, and but for magnetic metals and some other magnets set the film's thinning and inner displacements and each slab's far face, which DFT holds as they are. r²SCAN+rVV10 in our DFT code (PAW, 480 eV, dipole correction) relaxed up to 6 Å on each side of the interface, and the same atoms of each slab alone, for up to three pairs of endings. The values are those of the pair with the highest work of separation less the cost of its two cuts, which is the potential's less what the bare slabs gain in DFT. Band edges are those of the unstrained bulk crystals in HSE06, plus any spin–orbit shift from r²SCAN in VASP, lined up by the atoms' potentials in each slab's middle, and followed to the interface along any field there.", "check_against_measurements": {"summary": "The barriers were compared with published measurements on 249 pairs, whatever face was measured and with a pair's two barriers related by its measured gap, and were 0.45 eV off for electrons and 0.53 for holes (root mean square), with the largest misses on wide gaps. Their differences between two substrates under one metal beat predicting none, though for electrons only narrowly without the gaps of over 5 eV, but those between two metals on one substrate didn't: they were 0.44 eV off against 0.38, though 70% of those measured at 0.2 eV or more had the right sign. The works were compared with those of 62 pairs, mostly from liquid drops on ceramics or glass and then raised by 28% (the median by which the solid metals' calculated surface energies exceed their liquids' measured surface tensions), and were 0.76 J/m² too high on average, most of all on nitrides, SiC and diamond, and their differences were worse than predicting none (1.04 against 0.54 J/m²). The dipole is unchecked. Where two metals' barriers were calculated to differ by 0.65 eV or more, the measured difference was typically a third of that, so a ranking of metals is the calculation's, and may not hold in real contacts. The 25 electron barriers that were calculated at 0.6 eV or less, with 1.5 eV or more for holes, were 0.5 eV too low on average. About a fifth of the library was added after this comparison: most of its magnets, ordered alloys and semimetals, every crystal of over 24 atoms, and those with Pr, Nd or a noble gas. Eleven electron barriers with those metals, seven of them Cr's, were then 0.77 eV off, or 0.43 without Cr on BN, which was 2.2 eV too low. Three more were stopped unfinished.", "properties": {"electron barrier": {"bar": "missed, with an error in a change of substrate of 0.63 eV, against a bar of 0.40 and 1.31 for predicting no change", "least_change_taken_as_resolved": "0.65 eV"}, "hole barrier": {"bar": "missed, with an error in a change of substrate of 0.80 eV, against a bar of 0.40 and 1.71 for predicting no change", "least_change_taken_as_resolved": "0.8 eV"}}, "failed": {"a barrier's change between two metals on one substrate": "an error of 0.44 eV, against a bar of 0.40 and 0.38 for predicting no change", "work of separation": "an error in a change of 1.04 J/m², against a bar of 0.45 and 0.54 for predicting no change"}}, "known_limit": "Against measurements of liquid metals on crystals with a gap, this method's works of separation did worse than predicting no change. They are those of ideal, clean faces, and can be many times the measured ones, above all on diamond, SiC and nitrides.", "warnings": ["Under this face, Ga₂AsP's ordered cell has planes with unlike shares of As and P, where a random alloy's are alike. So its bare levels and the values belong to this ordering and ending, and needn't be the alloy's.", "Ga₂AsP is a small ordered cell, which stands for a crystal whose mixed atoms are usually disordered. Its gap and band edges may differ from a random one's by a few tenths of an eV.", "Nothing tests how far the two crystals would react in time, or whether this interface could be grown. Other faces, endings or oxygen contents can give very different values."], "caution": "Some of these results are doubtful; see the notes after them.", "substrate": {"formula": "Ga2AsP", "space_group": "P-4m2", "lattice_lengths_A": [3.912, 3.912, 5.561], "face": "(100)", "cells_in_the_ending": 1, "outer_planes_before_relaxing": "GaP, GaAs at 2.0 Å", "on_the_relaxed_bare_face": "each element's outermost atom lies at a depth of 0.0 Å for P, 0.5 Å for Ga and 2.1 Å for As", "hse06_gap_eV": 1.76, "r2scan_rvv10_gap_without_spin_orbit_coupling_eV": 1.45, "spin_orbit_coupling_included": true, "bare_ionisation_energy_eV": 5.4, "bare_electron_affinity_eV": 3.64}, "film": {"formula": "V3S", "space_group": "I-42m", "lattice_lengths_A": [9.382, 9.382, 4.521], "face": "(110)", "cells_in_the_ending": 1, "outer_planes_before_relaxing": "V₃, S₂ at 0.7 Å, V at 1.4 Å, V₄ at 2.7 Å", "on_the_relaxed_bare_face": "each element's outermost atom lies at a depth of 0.0 Å for S and 0.7 Å for V", "note": "The lattice lengths are the unstrained crystal's, and the bare levels the strained film's.", "bare_work_function_eV": 4.01}, "fit": "3 cells of V₃S(110) on 4 of Ga₂AsP(100), with [1-11] along [011], in 87.0 Å² and 192 atoms; the film is strained by +0.3% and −3.5% in the plane and +1.1% along its normal", "values": {"electron_barrier_eV": 0.99, "hole_barrier_eV": 0.77, "work_of_separation_J_per_m2": 2.01, "shortest_distance_across_A": 2.33, "interface_dipole_eV": -0.62}, "standard_errors": {}, "definitions": {"electron_barrier_eV": "The substrate's conduction edge less the Fermi level.", "hole_barrier_eV": "The Fermi level less the substrate's valence edge.", "work_of_separation_J_per_m2": "The energy to part the interface into two relaxed slabs, with the film still strained.", "shortest_distance_across_A": "The shortest distance between an atom of the substrate and one of the film.", "interface_dipole_eV": "How far joining raises the film's levels against the substrate's, from where a common vacuum level puts them."}, "search": ["the learned potential PET-MAD, with D3's dispersion, relaxed 32 placings of 2 pairs of endings, and has a work of separation of 2.03 J/m² for this one", "Ga₂AsP ends, before relaxing and in one cell of its face, in GaP, GaAs at 2.0 Å", "V₃S ends, before relaxing and in one cell of its face, in V₃, S₂ at 0.7 Å, V at 1.4 Å, V₄ at 2.7 Å", "Ga₂AsP's indices are on its ordered cell's axes, and its (100) is the (110) face of its parent zincblende"], "other_endings": ["in the same DFT with Ga₂AsP ending in GaAs, GaP at 2.0 Å, which ranks 0.17 J/m² behind: electron barrier 1.05 eV, hole barrier 0.71 eV, dipole −0.66 eV and work of separation 1.84 J/m², with a bare ionisation energy of 5.38 eV for Ga₂AsP and V–As nearest across (its joined cell's furthest atom, of As, moved 0.54 Å; less sure, for a rearranged bare slab)"], "bonding": "shortest distance across 2.33 Å (V–P, the film's atom first); contacts within 1.17 times their covalent radii and 0.7 Å of both atoms' shortest: V–P 11.5 per nm² at 2.33–2.69 Å, V–Ga 11.5 per nm² at 2.41–2.95 Å", "structure": {"cell_A": [[3.912, 5.561, 0.0], [-11.737, 5.561, 0.0], [0.0, 0.0, 50.4]], "symbols": "Ga As Ga P Ga As Ga P Ga As Ga P Ga As Ga P Ga As Ga P Ga As Ga P Ga As Ga P Ga As Ga P Ga As Ga P Ga As Ga P Ga As Ga P Ga As Ga P Ga As Ga P Ga As Ga P Ga As Ga P Ga As Ga P Ga As Ga P Ga As Ga P Ga As Ga P Ga As Ga P Ga As Ga P Ga As Ga P Ga As Ga P Ga As Ga P V V V S S V V V V V V S S V V V V V V S S V V V V V V S S V V V V V V S S V V V V V V S S V V V V V V S S V V V V V V S S V V V V V V S S V V V V V V S S V V V V V V S S V V V V V V S S V V V", "substrate_atoms": 96, "positions_from_the_learned_potential_A": [[-5.87, 10.11, 8.28], [-7.82, 5.73, 7.54], [-7.82, 7.0, 9.66], [-5.86, 8.34, 9.81], [-5.86, 9.71, 11.76], [-7.82, 5.6, 11.7], [-7.82, 7.0, 13.69], [-5.87, 8.34, 13.69], [-5.87, 9.68, 15.64], [-7.82, 5.56, 15.64], [-7.82, 7.0, 17.6], [-5.87, 8.34, 17.6], [-5.87, 9.68, 19.55], [-7.82, 5.56, 19.55], [-7.82, 7.0, 21.51], [-5.87, 8.34, 21.51], [-5.87, 9.68, 23.47], [-7.82, 5.56, 23.47], [-7.91, 6.98, 25.41], [-5.96, 8.29, 25.4], [-6.05, 9.5, 27.42], [-7.91, 5.23, 27.16], [-7.83, 6.13, 29.3], [-6.23, 7.98, 29.27], [-5.87, 4.55, 8.28], [-3.91, 5.73, 7.54], [-3.91, 7.0, 9.66], [-5.86, 2.78, 9.81], [-5.86, 4.15, 11.76], [-3.91, 5.6, 11.7], [-3.91, 7.0, 13.69], [-1.96, 8.34, 13.69], [-5.87, 4.12, 15.64], [-3.91, 5.56, 15.64], [-3.91, 7.0, 17.6], [-1.96, 8.34, 17.6], [-5.87, 4.12, 19.55], [-3.91, 5.56, 19.55], [-3.91, 7.0, 21.51], [-1.96, 8.34, 21.51], [-5.87, 4.12, 23.47], [-3.91, 5.56, 23.47], [-3.97, 6.99, 25.4], [-1.94, 8.23, 25.32], [-5.84, 3.98, 27.22], [-3.96, 5.52, 27.32], [-4.03, 6.9, 29.27], [-1.93, 8.3, 29.22], [1.96, 4.55, 8.28], [0.0, 0.17, 7.54], [0.01, 1.43, 9.66], [-9.78, 8.34, 9.81], [1.96, 4.15, 11.76], [0.0, 0.04, 11.7], [0.0, 1.44, 13.69], [1.96, 2.78, 13.69], [1.96, 4.12, 15.64], [0.0, 0.0, 15.64], [0.0, 1.44, 17.6], [1.96, 2.78, 17.6], [1.96, 4.12, 19.55], [0.0, 0.0, 19.55], [0.0, 1.44, 21.51], [1.96, 2.78, 21.51], [1.96, 4.12, 23.47], [0.0, 0.0, 23.47], [0.03, 1.49, 25.39], [1.96, 2.84, 25.53], [1.95, 4.26, 27.51], [0.02, 0.09, 27.37], [-0.59, 1.28, 29.37], [2.19, 3.76, 29.96], [-1.96, 4.55, 8.28], [0.0, 5.73, 7.54], [0.01, 7.0, 9.66], [-1.95, 2.78, 9.81], [-1.95, 4.15, 11.76], [0.0, 5.6, 11.7], [-0.0, 7.0, 13.69], [-1.96, 2.78, 13.69], [-1.96, 4.12, 15.64], [0.0, 5.56, 15.64], [-0.0, 7.0, 17.6], [-1.96, 2.78, 17.6], [-1.96, 4.12, 19.55], [0.0, 5.56, 19.55], [-0.0, 7.0, 21.51], [-1.96, 2.78, 21.51], [-1.96, 4.12, 23.47], [0.0, 5.56, 23.47], [0.09, 6.99, 25.45], [-1.91, 2.85, 25.43], [-1.83, 4.37, 27.26], [0.08, 5.81, 27.57], [-3.65, 1.85, 29.69], [-1.75, 3.33, 29.32], [-0.15, 7.1, 42.86], [-1.64, 2.13, 42.57], [-1.52, 5.0, 42.58], [-3.4, 3.7, 42.74], [0.2, 3.48, 42.76], [1.01, 5.43, 41.71], [-3.21, 2.38, 40.47], [-1.24, 6.56, 40.47], [-0.79, 1.25, 40.47], [-1.0, 3.89, 40.47], [0.97, 5.48, 39.25], [0.17, 3.42, 38.52], [-3.35, 3.72, 38.52], [-1.47, 5.03, 38.09], [-1.7, 2.1, 38.08], [-0.27, 7.27, 37.81], [1.03, 5.43, 36.47], [-2.99, 3.97, 36.21], [-0.12, 3.18, 36.17], [-2.04, 1.87, 35.81], [-1.13, 5.23, 35.63], [-0.28, 7.32, 35.0], [2.08, 6.09, 33.91], [0.19, 4.76, 33.74], [-2.01, 3.29, 34.0], [-2.23, 5.83, 33.64], [-0.09, 7.42, 32.5], [-0.94, 5.42, 31.68], [-1.69, 1.98, 32.13], [0.03, 3.28, 31.19], [-2.74, 4.01, 31.46], [1.32, 5.54, 31.23], [-6.68, 5.25, 42.86], [-4.25, 5.84, 42.57], [-4.13, 8.71, 42.58], [-6.01, 7.41, 42.74], [-2.41, 7.19, 42.76], [-5.51, 3.57, 41.71], [-5.82, 6.08, 40.47], [-7.76, 4.71, 40.47], [-3.4, 4.96, 40.47], [-3.6, 7.6, 40.47], [-5.55, 3.63, 39.25], [-2.44, 7.13, 38.52], [-5.95, 7.43, 38.52], [-4.08, 8.73, 38.09], [-4.31, 5.81, 38.08], [-6.79, 5.42, 37.81], [-5.49, 3.57, 36.47], [-5.58, 7.67, 36.2], [-2.72, 6.88, 36.16], [-4.63, 5.58, 35.79], [-3.73, 8.94, 35.63], [-6.79, 5.47, 35.0], [-4.41, 4.25, 33.85], [-2.4, 8.48, 33.75], [-4.53, 6.95, 33.92], [-4.84, 9.56, 33.66], [-6.63, 5.64, 32.51], [-7.45, 3.63, 31.74], [-4.37, 5.65, 31.96], [-2.67, 7.04, 31.42], [-5.35, 7.78, 31.52], [-5.2, 3.63, 31.27], [-9.28, 8.95, 42.86], [-6.86, 9.55, 42.57], [-10.65, 6.85, 42.58], [3.12, 5.56, 42.74], [-8.93, 5.34, 42.76], [-8.12, 7.28, 41.71], [-8.43, 9.79, 40.47], [1.37, 2.86, 40.47], [-6.0, 8.66, 40.47], [-10.12, 5.74, 40.47], [-8.16, 7.34, 39.25], [-8.96, 5.28, 38.52], [3.17, 5.57, 38.52], [-10.6, 6.88, 38.09], [-6.91, 9.52, 38.08], [2.34, 3.57, 37.81], [-8.09, 7.28, 36.47], [-0.38, 0.26, 36.22], [-9.23, 5.03, 36.16], [-7.24, 9.29, 35.81], [-10.26, 7.09, 35.65], [2.34, 3.62, 35.03], [-7.01, 7.97, 33.87], [-8.88, 6.66, 33.79], [-7.17, 10.74, 34.02], [0.32, 2.16, 33.71], [2.51, 3.71, 32.57], [-10.11, 7.24, 31.85], [-6.86, 9.47, 32.12], [-9.05, 5.29, 31.46], [-0.18, 0.28, 31.57], [-7.92, 7.66, 31.15]], "relaxed_positions_A": [[-5.87, 10.11, 8.28], [-7.82, 5.73, 7.54], [-7.82, 7.0, 9.66], [-5.86, 8.34, 9.81], [-5.86, 9.71, 11.76], [-7.82, 5.6, 11.7], [-7.82, 7.0, 13.69], [-5.87, 8.34, 13.69], [-5.87, 9.68, 15.64], [-7.82, 5.56, 15.64], [-7.82, 7.0, 17.6], [-5.87, 8.34, 17.6], [-5.87, 9.68, 19.55], [-7.82, 5.56, 19.55], [-7.82, 7.0, 21.51], [-5.87, 8.34, 21.51], [-5.87, 9.68, 23.47], [-7.82, 5.56, 23.47], [-7.92, 6.98, 25.42], [-5.96, 8.28, 25.4], [-6.06, 9.5, 27.41], [-7.91, 5.23, 27.16], [-7.83, 6.11, 29.31], [-6.26, 7.99, 29.27], [-5.87, 4.55, 8.28], [-3.91, 5.73, 7.54], [-3.91, 7.0, 9.66], [-5.86, 2.78, 9.81], [-5.86, 4.15, 11.76], [-3.91, 5.6, 11.7], [-3.91, 7.0, 13.69], [-1.96, 8.34, 13.69], [-5.87, 4.12, 15.64], [-3.91, 5.56, 15.64], [-3.91, 7.0, 17.6], [-1.96, 8.34, 17.6], [-5.87, 4.12, 19.55], [-3.91, 5.56, 19.55], [-3.91, 7.0, 21.51], [-1.96, 8.34, 21.51], [-5.87, 4.12, 23.47], [-3.91, 5.56, 23.47], [-3.97, 6.99, 25.41], [-1.94, 8.23, 25.32], [-5.84, 3.99, 27.22], [-3.96, 5.53, 27.35], [-4.04, 6.96, 29.28], [-1.98, 8.32, 29.23], [1.96, 4.55, 8.28], [0.0, 0.17, 7.54], [0.01, 1.43, 9.66], [-9.78, 8.34, 9.81], [1.96, 4.15, 11.76], [0.0, 0.04, 11.7], [0.0, 1.44, 13.69], [1.96, 2.78, 13.69], [1.96, 4.12, 15.64], [0.0, 0.0, 15.64], [0.0, 1.44, 17.6], [1.96, 2.78, 17.6], [1.96, 4.12, 19.55], [0.0, 0.0, 19.55], [0.0, 1.44, 21.51], [1.96, 2.78, 21.51], [1.96, 4.12, 23.47], [0.0, 0.0, 23.47], [0.03, 1.5, 25.4], [1.95, 2.86, 25.52], [1.95, 4.24, 27.56], [0.02, 0.08, 27.36], [-0.42, 1.3, 29.39], [2.02, 3.55, 29.91], [-1.96, 4.55, 8.28], [0.0, 5.73, 7.54], [0.01, 7.0, 9.66], [-1.95, 2.78, 9.81], [-1.95, 4.15, 11.76], [0.0, 5.6, 11.7], [0.0, 7.0, 13.69], [-1.96, 2.78, 13.69], [-1.96, 4.12, 15.64], [0.0, 5.56, 15.64], [0.0, 7.0, 17.6], [-1.96, 2.78, 17.6], [-1.96, 4.12, 19.55], [0.0, 5.56, 19.55], [0.0, 7.0, 21.51], [-1.96, 2.78, 21.51], [-1.96, 4.12, 23.47], [0.0, 5.56, 23.47], [0.08, 6.99, 25.46], [-1.92, 2.85, 25.43], [-1.85, 4.34, 27.29], [0.07, 5.8, 27.57], [-3.7, 1.85, 29.69], [-1.77, 3.26, 29.33], [-0.03, 7.17, 42.97], [-1.51, 2.2, 42.67], [-1.4, 5.06, 42.68], [-3.28, 3.77, 42.85], [0.32, 3.55, 42.86], [1.14, 5.49, 41.82], [-3.08, 2.44, 40.58], [-1.11, 6.63, 40.58], [-0.66, 1.32, 40.58], [-0.87, 3.96, 40.58], [1.1, 5.55, 39.35], [0.3, 3.49, 38.63], [-3.22, 3.78, 38.63], [-1.35, 5.09, 38.19], [-1.57, 2.17, 38.19], [-0.15, 7.34, 37.92], [1.16, 5.49, 36.58], [-2.86, 4.05, 36.28], [-0.04, 3.25, 36.27], [-1.92, 1.94, 35.86], [-1.0, 5.34, 35.77], [-0.18, 7.39, 35.06], [2.16, 6.13, 33.95], [0.26, 4.77, 33.84], [-1.95, 3.32, 33.98], [-2.16, 5.88, 33.8], [-0.1, 7.43, 32.5], [-0.93, 5.38, 31.82], [-1.73, 1.99, 32.14], [0.01, 3.23, 31.22], [-2.78, 4.03, 31.45], [1.36, 5.48, 31.23], [-6.55, 5.31, 42.97], [-4.12, 5.91, 42.67], [-4.0, 8.77, 42.68], [-5.89, 7.48, 42.85], [-2.29, 7.26, 42.86], [-5.38, 3.64, 41.82], [-5.69, 6.15, 40.58], [-7.63, 4.78, 40.58], [-3.27, 5.02, 40.58], [-3.48, 7.66, 40.58], [-5.42, 3.7, 39.35], [-2.31, 7.2, 38.63], [-5.83, 7.49, 38.63], [-3.96, 8.8, 38.19], [-4.18, 5.88, 38.19], [-6.67, 5.49, 37.92], [-5.36, 3.64, 36.58], [-5.45, 7.75, 36.28], [-2.64, 6.96, 36.26], [-4.52, 5.65, 35.83], [-3.6, 9.05, 35.79], [-6.69, 5.54, 35.09], [-4.34, 4.29, 33.9], [-2.35, 8.5, 33.85], [-4.52, 6.96, 33.91], [-4.78, 9.57, 33.84], [-6.64, 5.66, 32.57], [-7.47, 3.58, 31.91], [-4.4, 5.65, 31.96], [-2.66, 7.02, 31.48], [-5.37, 7.79, 31.51], [-5.24, 3.65, 31.29], [-9.16, 9.02, 42.97], [-6.73, 9.61, 42.67], [-10.52, 6.92, 42.68], [3.24, 5.62, 42.85], [-8.81, 5.4, 42.86], [-7.99, 7.35, 41.82], [-8.3, 9.86, 40.58], [1.49, 2.92, 40.58], [-5.88, 8.73, 40.58], [-10.0, 5.81, 40.58], [-8.03, 7.4, 39.35], [-8.83, 5.34, 38.63], [3.3, 5.64, 38.63], [-10.48, 6.95, 38.19], [-6.79, 9.58, 38.19], [2.46, 3.63, 37.92], [-7.97, 7.35, 36.58], [-0.25, 0.33, 36.31], [-9.16, 5.1, 36.28], [-7.12, 9.34, 35.87], [-10.13, 7.19, 35.81], [2.43, 3.69, 35.11], [-6.94, 7.99, 33.94], [-8.84, 6.67, 33.91], [-7.12, 10.76, 34.04], [0.4, 2.2, 33.9], [2.5, 3.76, 32.54], [-10.1, 7.24, 32.02], [-6.89, 9.48, 32.13], [-9.04, 5.32, 31.52], [-0.18, 0.37, 31.66], [-7.93, 7.6, 31.2]], "largest_force_eV_per_A": 0.055}, "notes_on_the_results": {"warnings": ["The crystals have begun to react or mix, and the values include that. These atoms have lost at least half of their shortest bonds to their own crystal, and are bonded to the other: 1 P of Ga₂AsP (from Ga to V).", "Alone, the slab of V₃S has rearranged, moving an atom of S by 1.2 Å. Its bare levels are that slab's, and the work is measured against it."]}, "run_times": ["structure search with the learned potential PET-MAD and D3 (192 atoms): 412 s on 16 vCPUs (AMD EPYC).", "r²SCAN+rVV10 potentials and edges of a bulk crystal in our DFT code (4 atoms): 7 s on 16 vCPUs (Intel Xeon).", "HSE06 band edges of a bulk crystal in our DFT code (4 atoms): 6 s on 16 vCPUs (AMD EPYC).", "r²SCAN+rVV10 relaxation of a slab in our DFT code, 6 runs (96 to 192 atoms): 65 to 4,014 s each on 16 vCPUs (AMD EPYC, Intel Xeon).", "r²SCAN+rVV10 single point of a slab in our DFT code, 2 runs (192 atoms): 462 to 494 s each on 60 vCPUs (Intel Xeon).", "r²SCAN+rVV10 single point of a slab in our DFT code, 3 runs (96 atoms): 202 to 388 s each on 16 vCPUs (AMD EPYC, Intel Xeon)."]}